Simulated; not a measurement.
{"formula": "Y3Pd7Au2", "space_group": "R-3m", "property": "Bader charges", "method": {"name": "r²SCAN, with Bader's analysis of the density", "program": "our DFT code", "known_error": "In our tests on over 100 crystals, our DFT code's and VASP's mean charges of an element differed by 0.01 e in the median, and by about 0.3 e at most, in perchlorates, where our DFT code's match a calculation with all the electrons."}, "notes": ["Sites are numbered by element in the order of the structure's list, and are given only where an element's atoms differ by 0.05 e or more.", "A Bader charge is not an oxidation state: in a salt it's usually smaller, and in an alloy it also counts how the atoms share the space.", "Our own script averages the atoms' charges, and gives any maximum of the density on a bond between two like atoms of a non-metal or metalloid to those atoms.", "Electrons between the atoms, as in an electride, count as an atom's unless the density has a maximum there.", "The values leave out spin–orbit coupling."], "values": {"mean_charges_e": {"Y": 1.77, "Pd": -0.59, "Au": -0.59}, "charges_of_unlike_sites_e": {"Y1": 1.85, "Y2": 1.73, "Pd1": -0.68, "Pd2": -0.58}, "mean_basin_volumes_Å3": {"Y": 15.9, "Pd": 19.2, "Au": 20.8}}, "structure": {"cell": {"a": 5.39, "c": 26.64}, "sites": [["Y", "3a", 0, 0, 0], ["Y", "6c", 0, 0, 0.1387], ["Pd", "3b", 0, 0, 0.5], ["Pd", "18h", 0.1647, 0.8353, 0.2471], ["Au", "6c", 0, 0, 0.3337]], "relaxed_in": "r²SCAN", "starting_structure": "a guess, made by putting other elements into a known structure and scaling its cell"}, "ground_state": {"method": "r²SCAN", "program": "our DFT code", "energy_above_hull_meV_per_atom": 164, "magnetic_order": "none"}, "run_times": {"this_property": ["Our DFT code, r²SCAN single point with Bader charges (12 atoms, 500 k-points): 26 s on 4 vCPUs (AMD EPYC)."]}}